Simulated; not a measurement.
{"formula": "Fr2AgCl4", "space_group": "P4/mmm", "property": "effective masses", "method": {"name": "r²SCAN+rVV10 without spin–orbit coupling or phonons, as the bare bands' conductivity masses, averaged over each edge's carriers at 300 K", "program": "The DFT code and BoltzTraP2 26.3.1"}, "notes": ["A carrier's mass is the harmonic mean over directions.", "The distance to the next band is the least at one k-point, among the states within 0.1 eV of the edge.", "The moments are held in their order, which a real crystal may have lost at 300 K. Another order, even of nearly the same energy, can halve or double a heavy mass.", "Values are capped at 50 mₑ. A heavier mass is only rough, and the interpolation's noise can make it far too light.", "The remaining notes are on the crystal's structure and ground state.", "Nearly all the compounds of Fr from which the hull is built are copies of like elements' compounds, so a missing competing phase is likelier than usual.", "Without a U, the gap in r²SCAN+rVV10 of a compound with moments on an open d shell can be several times too narrow.", "r²SCAN+rVV10 can choose the wrong magnetic order, or give one to a crystal that really has none."], "caution": "Some of these results are doubtful; see the notes after them.", "structure": {"cell": {"a": 7.764, "c": 4.562}, "sites": [["Fr", "2e", 0, 0.5, 0.5], ["Ag", "1a", 0, 0, 0], ["Cl", "4j", 0.2225, 0.2225, 0]], "relaxed_in": "r²SCAN+rVV10", "starting_structure": "a guess, made by putting other elements into another crystal's structure, with its cell estimated from like compounds, by learned potentials and a fit to DFT's volumes"}, "values": {"electron_mass_mₑ": "over 50", "electron_masses_by_direction_mₑ": {"in the ab plane": "over 50", "along c": "over 50"}, "electron_density_of_states_mass_mₑ": 21, "effective_density_of_conduction_states_at_300_K_per_cm3": 2.4e+21, "distance_to_the_next_conduction_band_of_its_spin_eV": 2.95, "hole_mass_mₑ": 23, "hole_masses_by_direction_mₑ": {"in the ab plane": 15, "along c": "over 50"}, "hole_density_of_states_mass_mₑ": 16, "effective_density_of_valence_states_at_300_K_per_cm3": 1.6e+21, "distance_to_the_next_valence_band_of_its_spin_eV": 0.98}, "ground_state": {"method": "r²SCAN+rVV10", "program": "dft", "energy_above_hull_meV_per_atom": 81, "magnetic_order": "antiferromagnetic"}, "notes_on_the_results": {"notes": ["Electrons: 60 mₑ in the ab plane and 1100 along c, with a harmonic mean of 88. Their density-of-states mass, with all bands and valleys, is 21.0 mₑ. At the edge's own wavevector, the next band of its spin lies 3.83 eV higher. Among the states within 0.1 eV of the edge, that vertical distance falls to about 2.95 eV.", "Holes: 15.1 mₑ in the ab plane and 2200 along c, with a harmonic mean of 22.6. Their density-of-states mass, with all bands and valleys, is 16.2 mₑ. At the edge's own wavevector, the next band of its spin lies 1.11 eV lower. Among the states within 0.1 eV of the edge, that vertical distance falls to about 0.98 eV.", "The gap of these bands, 0.74 eV, is well under HSE06's, 1.71, so their edges may be other states than the real ones, or have other shapes.", "The magnetic cell is twice as large as the crystal's primitive cell. That folds the bands, so the next band can be the same one, brought from another wavevector."], "on_the_method": {"known_error": "We have no test on magnets or on bands as narrow as its electrons' and holes', whose masses depend strongly on the functional, and whose real carriers often hop as small polarons."}}, "run_times": {"this_property": ["r²SCAN+rVV10 single point with band energies, 5 runs (14 atoms, 4×4×4 k-mesh, spin-polarised): from 29 s (bands at 17 k-points) to 3.5 min (bands at 320 k-points) on 16 vCPUs, summing to 8.8 min.", "BoltzTraP2, band interpolation and Boltzmann transport (14 atoms, 4 bands, 68 irreducible k-points): 2 s on 4 vCPUs (AMD EPYC).", "Together these used 2.3 vCPU-hours."]}}